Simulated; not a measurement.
{"formula": "CaPdGa2Al4", "space_group": "P4/mmm", "property": "plasma frequency and Fermi velocity", "method": {"name": "r²SCAN", "program": "The DFT code and BoltzTraP2 26.3.1", "known_error": "In our tests on 28 metals, its plasma frequencies missed the measured ones by 13% in the median and were mostly too high, most of all in the magnets Fe and FeSn, at 1.7 and 2.6 times the measured."}, "notes": ["BoltzTraP2 interpolated the bands from 354 irreducible k-points. The sums over the Fermi surface are at 300 K, without spin–orbit coupling. The plasma frequency is Drude's, unscreened. All electrons are taken to have one mean free path λ, which isn't calculated. Correlations that make electrons heavier are left out."], "values": {"plasma_frequency_eV": 5.34, "rms_fermi_velocity_1e5_m_per_s": 8.71, "resistivity_times_mean_free_path_1e-16_ohm_m2": 15.8, "lowest_plasma_frequency_eV": 4.67, "highest_plasma_frequency_eV": 5.65, "resistivity_times_mean_free_path_along_best_axis_1e-16_ohm_m2": 14.3, "resistivity_times_mean_free_path_along_worst_axis_1e-16_ohm_m2": 19.9}, "structure": {"cell": {"a": 4.201, "c": 8.409}, "sites": [["Ca", "1a", 0, 0, 0], ["Pd", "1b", 0, 0, 0.5], ["Ga", "2h", 0.5, 0.5, 0.1456], ["Al", "4i", 0, 0.5, 0.3288]], "relaxed_in": "r²SCAN", "starting_structure": "a guess, made by putting other elements into another crystal's structure, and relaxing or resizing it with learned potentials"}, "ground_state": {"method": "r²SCAN", "program": "dft", "energy_above_hull_meV_per_atom": 0, "magnetic_order": "none"}, "notes_on_the_results": {"notes": ["The plasma frequency is 5.65 eV in the ab plane and 4.67 along c, with a root mean square of 5.34. On their own k-mesh, these sums have 0.27 states per eV and atom at the Fermi level.", "The resistivity times λ is 14.3 × 10⁻¹⁶ Ω m² in the ab plane and 19.9 along c, with a harmonic mean of 15.8."]}, "run_times": {"this_property": ["r²SCAN single point with band energies, 2 runs (8 atoms, 294 k-points): 12 s (bands at 60 k-points) and 21 s (bands at 140 k-points) on 4 vCPUs (AMD EPYC).", "r²SCAN single point with band energies, 3 runs (8 atoms, 294 k-points): from 14 s (bands at 354 k-points) to 19 s (bands at 320 k-points) on 16 vCPUs (AMD EPYC), summing to 50 s.", "BoltzTraP2, band interpolation and Boltzmann transport, 3 runs (8 atoms, 4 bands): from 11 s (140 irreducible k-points) to 13 s (60 irreducible k-points) on 4 vCPUs (AMD EPYC), summing to 36 s.", "Together these used 18 vCPU-minutes."]}}